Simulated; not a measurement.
{"formula": "Fr3PdH5", "space_group": "P4/mbm", "property": "elastic stiffness", "method": {"name": "r²SCAN, from the stresses under strains of about 1% with the atoms relaxed, at 0 K", "program": "dft", "known_error": "In our tests of r²SCAN on semiconductors and insulators without moments, the bulk modulus was typically 6% from the measured one (167 crystals), and the shear modulus 4%, mostly too high (57)."}, "notes": ["The constants are the independent ones, in Voigt's notation, with x along a and y in the plane of a and b.", "The first three moduli are a polycrystal's, as Hill's means of Reuss's and Voigt's bounds, and they give the sound speeds and the Debye temperature. The hydrostatic bulk modulus is a single crystal's, in the limit of zero pressure. The minimum conductivity is Cahill's estimate of what vibrations alone would carry in the same solid fully disordered, at high temperature, and isn't the crystal's.", "An elastically stable crystal can still have unstable vibrations.", "The values leave out spin–orbit coupling.", "The remaining notes are on the crystal's structure and ground state.", "Nearly all the compounds of Fr from which the hull is built are copies of like elements' compounds, so a missing competing phase is likelier than usual.", "The gap in r²SCAN is typically 20 to 30% too narrow, by our tests."], "caution": "Some of these results are doubtful; see the notes after them.", "structure": {"cell": {"a": 8.328, "c": 6.413}, "sites": [["Fr", "2a", 0, 0, 0], ["Fr", "4h", 0.1839, 0.6839, 0.5], ["Pd", "2d", 0, 0.5, 0], ["H", "2b", 0, 0, 0.5], ["H", "8k", 0.3997, 0.8997, 0.1797]], "relaxed_in": "r²SCAN", "starting_structure": "a guess, made by putting other elements into another crystal's structure, with its cell estimated from like compounds, by learned potentials and a fit to DFT's volumes"}, "values": {"bulk_modulus_GPa": 13.2, "shear_modulus_GPa": 4.5, "young_modulus_GPa": 12.2, "poisson_ratio": 0.35, "elastically_stable": true, "elastic_constants_GPa": {"C11": 19.7, "C12": 9.3, "C13": 8.7, "C33": 27.4, "C44": 2.0, "C66": 10.3}, "density_g_per_cm3": 5.83, "hydrostatic_bulk_modulus_GPa": 13.1, "bulk_modulus_bounds_GPa": [13.1, 13.4], "shear_modulus_bounds_GPa": [3.5, 5.5], "universal_anisotropy_index": 2.9, "bulk_over_shear_modulus": 2.93, "young_moduli_along_x_y_z_GPa": [14.4, 14.4, 22.2], "linear_compressibilities_along_x_y_z_per_TPa": [29.1, 29.1, 18.0], "longitudinal_sound_speed_km_per_s": 1.82, "transverse_sound_speed_km_per_s": 0.88, "mean_sound_speed_km_per_s": 0.99, "debye_temperature_K": 101, "minimum_lattice_thermal_conductivity_W_per_m_K": 0.23}, "ground_state": {"method": "r²SCAN", "program": "dft", "energy_above_hull_meV_per_atom": 0, "magnetic_order": "none"}, "notes_on_the_results": {"notes": ["The crystal is so anisotropic that its polycrystal's shear modulus, and what follows from that, is only a rough guide."]}, "run_times": {"this_property": ["r²SCAN relaxation in a fixed cell for the elastic constants, 5 runs (18 atoms, 54 k-points): from 41 s (4 steps) to 4.3 min (7 steps) on 16 vCPUs (Intel Xeon), summing to 7.7 min."]}}